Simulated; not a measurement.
{"formula": "CmCd3P3", "space_group": "P6_3/mmc", "property": "effective masses", "method": {"name": "r²SCAN without spin–orbit coupling or phonons, as the bare bands' conductivity masses, averaged over each edge's carriers at 300 K", "program": "The DFT code and BoltzTraP2 26.3.1", "known_error": "We have no test on magnets or on f bands, whose masses depend strongly on the functional."}, "notes": ["A carrier's mass is the harmonic mean over directions.", "The distance to the next band is the least at one k-point, among the states within 0.1 eV of the edge.", "The masses are averaged over magnetic domains.", "The moments are held in their order, which a real crystal may have lost at 300 K. Another order, even of nearly the same energy, can halve or double a heavy mass.", "In reality an actinide's 5f bands are much changed by spin–orbit coupling and by correlation, which are left out, so the figures for any edge that is made of them are only a rough guide.", "The remaining notes are on the crystal's structure and ground state.", "Nearly all the compounds of Cm from which the hull is built are copies of like elements' compounds, so a missing competing phase is likelier than usual.", "r²SCAN can choose the wrong magnetic order, or give one to a crystal that really has none."], "values": {"electron_mass_mₑ": 0.47, "electron_masses_by_direction_mₑ": {"in the ab plane": 0.31, "along c": 46}, "electron_density_of_states_mass_mₑ": 2.0, "effective_density_of_conduction_states_at_300_K_per_cm3": 7.2e+19, "distance_to_the_next_conduction_band_of_its_spin_eV": 0.0, "hole_mass_mₑ": 0.5, "hole_masses_by_direction_mₑ": {"in the ab plane": 0.37, "along c": 1.6}, "hole_density_of_states_mass_mₑ": 0.8, "effective_density_of_valence_states_at_300_K_per_cm3": 1.8e+19, "distance_to_the_next_valence_band_of_its_spin_eV": 0.0}, "structure": {"cell": {"a": 4.26, "c": 21.01}, "sites": [["Cm", "2a", 0, 0, 0], ["Cd", "2c", "1/3", "2/3", 0.25], ["Cd", "4f", "1/3", "2/3", 0.6265], ["P", "2d", "1/3", "2/3", 0.75], ["P", "4f", "1/3", "2/3", 0.0759]], "relaxed_in": "r²SCAN", "starting_structure": "a guess, made by putting other elements into another crystal's structure, with its cell estimated from like compounds, by learned potentials and a fit to DFT's volumes"}, "ground_state": {"method": "r²SCAN", "program": "dft", "energy_above_hull_meV_per_atom": 0, "magnetic_order": "antiferromagnetic"}, "notes_on_the_results": {"notes": ["The magnetic cell is twice as large as the crystal's primitive cell. That folds the bands, so the next band can be the same one, brought from another wavevector.", "The remaining notes are on the crystal's structure and ground state.", "At its size, the gap in r²SCAN is typically 20 to 40% too narrow, by our tests, and can be under half the real one."]}, "run_times": {"this_property": ["r²SCAN single point with band energies, 7 runs (28 atoms, 100 k-points, spin-polarised): from 93 s (bands at 1 k-point) to 8.7 min (bands at 320 k-points) on 16 vCPUs (Intel Xeon), summing to 39 min.", "BoltzTraP2, band interpolation and Boltzmann transport (28 atoms, 16 bands, 619 irreducible k-points): 16 s on 4 vCPUs (AMD EPYC).", "Together these used 10 vCPU-hours."]}}